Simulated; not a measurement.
{"material": "C2/c Y₂GeO₅(20-1) on C2/m ZnV₂O₆(10-1)", "family": "junctions of semiconductors and insulators", "design": {"substrate": "ZnV2O6", "film": "Y2GeO5", "fit": 1}, "method": "One abrupt interface between two stoichiometric slabs in vacuum, at 0 K, with the film strained to the substrate. Indices are on the axes of each space group's standard setting. Each crystal was relaxed beforehand in r²SCAN+rVV10 in VASP. The learned potential PET-MAD ranked its faces and endings, and with D3 chose the arrangement, and but for magnetic metals and some other magnets set the film's thinning and inner displacements and each slab's far face, which DFT holds as they are. r²SCAN+rVV10 in our DFT code (PAW, 480 eV, dipole correction) relaxed up to 6 Å on each side of the interface, and the same atoms of each slab alone, for up to three pairs of endings. The values are those of the pair with the highest work of separation less the cost of its two cuts, which is the potential's less what the bare slabs gain in DFT. Band edges are those of the unstrained bulk crystals in HSE06, plus any spin–orbit shift from r²SCAN in VASP, lined up by the atoms' potentials in each slab's middle, and followed to the interface along any field there.", "check_against_measurements": {"summary": "The valence offsets were compared with published measurements on 103 pairs, whatever face was measured, and the conduction offsets on 40, many of them derived from measured gaps. They were 0.91 and 0.93 eV off (root mean square). Half of the valence offsets were within 0.38 eV, but 19 missed by over 1 eV, and the worst by 3.9 eV. Sorted afterwards, those with a face that is said to be made neutral by a partly filled plane, or with a warning of a field, did no better than predicting no change, and those with a gap of over 6 eV were about 1.2 eV off. The work and the dipole are unchecked. About a fifth of the library was added after this comparison: most of its magnets, ordered alloys and semimetals, every crystal of over 24 atoms, and those with Pr, Nd or a noble gas.", "properties": {"valence offset": {"bar": "missed, with a mean error in a change of 0.92 eV, against a bar of 0.35 and 1.76 for predicting no change", "least_change_taken_as_resolved": "0.95 eV"}, "conduction offset": {"bar": "missed, with a mean error in a change of 0.70 eV, against a bar of 0.35 and 1.42 for predicting no change", "least_change_taken_as_resolved": "0.95 eV"}}}, "known_limit": "Our DFT code often warns that a k-mesh, which is shifted off Γ, lacks the crystal's symmetry. For 107 bulk crystals with that warning, the HSE06 gaps were within 0.1 eV of VASP's. Its effect on the slabs is untested.", "warnings": ["Only those faces of Y₂GeO₅ that have small cells were tried, so it may have one of lower energy.", "Nothing tests how far the two crystals would react in time, or whether this interface could be grown. Other faces, endings or oxygen contents can give very different values."], "caution": "Some of these results are doubtful; see the notes after them.", "substrate": {"formula": "ZnV2O6", "space_group": "C2/m", "lattice_lengths_A": [9.21, 3.495, 6.505], "face": "(10-1)", "cells_in_the_ending": 1, "outer_planes_before_relaxing": "O, O at 0.4 Å, VO at 0.9 Å, ZnV at 1.3 Å", "on_the_relaxed_bare_face": "each element's outermost atom lies at a depth of 0.0 Å for O, 0.7 Å for V and 1.1 Å for Zn", "hse06_gap_eV": 3.58, "r2scan_rvv10_gap_without_spin_orbit_coupling_eV": 2.41, "spin_orbit_coupling_included": true, "bare_ionisation_energy_eV": 8.52, "bare_electron_affinity_eV": 4.94}, "film": {"formula": "Y2GeO5", "space_group": "C2/c", "lattice_lengths_A": [14.874, 6.804, 10.409], "face": "(20-1)", "cells_in_the_ending": 1, "outer_planes_before_relaxing": "O, YO at 1.2 Å, YGeO at 1.5 Å, O₂ at 1.8 Å", "on_the_relaxed_bare_face": "each element's outermost atom lies at a depth of 0.0 Å for O, 1.1 Å for Y and 1.2 Å for Ge", "note": "The lattice lengths are the unstrained crystal's, and the bare levels the strained film's.", "hse06_gap_eV": 5.86, "r2scan_rvv10_gap_without_spin_orbit_coupling_eV": 4.73, "spin_orbit_coupling_included": true, "bare_ionisation_energy_eV": 7.6, "bare_electron_affinity_eV": 1.74}, "fit": "1 cell of Y₂GeO₅(20-1) on 2 of ZnV₂O₆(10-1), with [010] along [010], in 62.8 Å² and 188 atoms; the film is strained by +2.8% and −0.8% in the plane and −0.4% along its normal", "values": {"valence_offset_eV": 0.01, "conduction_offset_eV": 2.29, "work_of_separation_J_per_m2": 1.2, "shortest_distance_across_A": 1.78, "interface_dipole_eV": -0.91, "alignment": "between types I and II, as the two valence edges are nearly level"}, "standard_errors": {}, "definitions": {"valence_offset_eV": "The film's valence edge less the substrate's.", "conduction_offset_eV": "The film's conduction edge less the substrate's.", "work_of_separation_J_per_m2": "The energy to part the interface into two relaxed slabs, with the film still strained.", "shortest_distance_across_A": "The shortest distance between an atom of the substrate and one of the film.", "interface_dipole_eV": "How far joining raises the film's levels against the substrate's, from where a common vacuum level puts them."}, "search": ["the learned potential PET-MAD, with D3's dispersion, relaxed 32 placings, and has a work of separation of 1.17 J/m² for this one", "ZnV₂O₆ ends, before relaxing and in one cell of its face, in O, O at 0.4 Å, VO at 0.9 Å, ZnV at 1.3 Å", "Y₂GeO₅ ends, before relaxing and in one cell of its face, in O, YO at 1.2 Å, YGeO at 1.5 Å, O₂ at 1.8 Å"], "other_endings": [], "bonding": "shortest distance across 1.78 Å (O–V, the film's atom first); contacts within 1.17 times their covalent radii and 0.7 Å of both atoms' shortest: O–V 1.6 per nm² at 1.78 Å, O–Zn 1.6 per nm² at 1.92 Å, Y–O 9.6 per nm² at 2.32–2.98 Å", "structure": {"cell_A": [[-6.991, 0.0, 0.0], [-3.495, -8.976, 0.0], [0.0, 0.0, 50.4]], "symbols": "O O O V Zn V O O O O O O V Zn V O O O O O O V Zn V O O O O O O V Zn V O O O O O O V Zn V O O O O O O V Zn V O O O O O O V Zn V O O O O O O V Zn V O O O O O O V Zn V O O O O O O V Zn V O O O O O O V Zn V O O O O O O V Zn V O O O O O Y O Y Ge O O O O Ge Y O Y O O O O Y O Y Ge O O O O Ge Y O Y O O O O Y O Y Ge O O O O Ge Y O Y O O O O Y O Y Ge O O O O Ge Y O Y O O O O Y O Y Ge O O O O Ge Y O Y O O", "substrate_atoms": 108, "positions_from_the_learned_potential_A": [[-5.21, -3.11, 7.25], [-3.5, -5.03, 7.39], [-5.19, -0.44, 7.78], [-5.36, -4.98, 7.93], [-3.5, -7.76, 8.3], [-5.21, -1.93, 8.46], [-5.23, -6.8, 8.04], [-3.48, -2.13, 9.05], [-5.34, -4.46, 9.48], [-6.98, -8.48, 10.12], [-5.23, -1.63, 10.53], [-7.01, -6.02, 11.06], [-6.99, -1.83, 11.09], [-5.24, -4.72, 11.37], [-3.5, -7.6, 11.56], [-3.5, -3.4, 11.63], [-5.25, -7.78, 12.1], [-3.5, -0.88, 12.49], [-5.24, -5.16, 13.24], [-3.5, -7.24, 13.62], [-5.24, -2.62, 14.1], [-5.24, -7.39, 14.17], [-3.5, -1.31, 14.4], [-5.24, -4.2, 14.63], [-5.24, -8.97, 14.71], [-3.5, -4.35, 15.19], [-5.24, -6.43, 15.57], [-6.99, -1.74, 16.32], [-5.24, -3.81, 16.7], [-6.99, -8.16, 17.17], [-6.99, -3.96, 17.25], [-5.24, -6.86, 17.48], [-3.5, -0.77, 17.71], [-3.5, -5.55, 17.78], [-5.24, -0.93, 18.26], [-3.5, -3.0, 18.64], [-5.24, -7.28, 19.39], [-3.48, -0.32, 19.74], [-5.12, -4.81, 20.32], [-5.21, -0.58, 20.29], [-3.58, -3.5, 20.71], [-5.25, -6.38, 20.81], [-5.02, -2.07, 20.94], [-3.52, -6.56, 21.43], [-5.25, -8.6, 21.72], [-6.84, -3.77, 22.18], [-5.3, -6.12, 23.11], [-6.93, -1.14, 23.35], [-7.07, -6.34, 23.51], [-4.85, -8.66, 23.62], [-3.82, -3.19, 24.38], [-3.1, -7.64, 23.97], [-5.63, -3.37, 24.65], [-3.54, -5.33, 25.0], [-1.71, -3.11, 7.25], [-6.99, -5.03, 7.39], [-1.69, -0.44, 7.78], [-8.86, -4.98, 7.93], [-6.99, -7.76, 8.3], [-1.72, -1.93, 8.46], [-8.72, -6.8, 8.04], [-6.97, -2.13, 9.05], [-1.85, -4.46, 9.48], [-3.48, -8.48, 10.12], [-1.74, -1.63, 10.53], [-3.51, -6.02, 11.06], [-3.49, -1.83, 11.09], [-8.73, -4.72, 11.37], [-6.99, -7.6, 11.56], [-7.0, -3.4, 11.63], [-8.74, -7.78, 12.1], [-6.99, -0.88, 12.49], [-8.74, -5.16, 13.24], [-6.99, -7.24, 13.62], [-1.75, -2.62, 14.1], [-8.74, -7.39, 14.17], [-6.99, -1.31, 14.4], [-1.75, -4.2, 14.63], [-8.74, -8.97, 14.71], [-6.99, -4.35, 15.19], [-8.74, -6.43, 15.57], [-3.5, -1.74, 16.32], [-1.75, -3.81, 16.7], [-3.5, -8.16, 17.17], [-3.5, -3.96, 17.25], [-8.74, -6.86, 17.48], [-6.99, -0.77, 17.71], [-6.99, -5.55, 17.78], [-1.75, -0.93, 18.26], [-6.99, -3.0, 18.64], [-8.74, -7.28, 19.39], [-7.01, -0.51, 19.8], [-1.94, -4.79, 20.3], [-1.78, -0.58, 20.33], [-7.36, -3.53, 20.4], [-8.78, -6.4, 20.82], [-1.9, -2.15, 20.89], [-7.01, -6.47, 21.32], [-8.75, -8.51, 21.61], [-3.6, -3.94, 22.83], [-8.7, -5.81, 22.87], [-3.79, -1.52, 24.15], [-3.43, -6.05, 23.51], [-5.23, -0.14, 23.49], [-6.95, -2.84, 23.55], [-7.16, -7.98, 23.64], [-1.35, -3.27, 24.36], [-7.4, -5.9, 25.11], [-2.48, -5.87, 43.15], [-1.84, -1.98, 42.44], [-3.94, -1.38, 42.05], [-3.95, -3.64, 41.95], [-1.81, -4.16, 41.9], [-2.76, -7.06, 41.94], [-6.59, -4.96, 41.63], [-8.53, -8.38, 42.09], [-5.85, -2.15, 41.08], [-9.05, -6.22, 40.5], [-5.39, -3.87, 40.98], [-6.85, -7.09, 40.91], [-4.33, -7.64, 41.34], [-0.75, -0.98, 40.85], [-2.95, -0.35, 40.46], [-1.27, -3.06, 39.94], [-4.81, -4.43, 39.43], [-6.34, -7.03, 38.87], [-3.88, -6.43, 38.7], [-0.71, -0.1, 38.56], [-3.01, -0.29, 38.25], [-1.54, -3.48, 38.29], [-5.09, -1.24, 38.07], [-2.23, -5.03, 37.93], [-9.22, -7.54, 37.57], [-2.69, -2.38, 37.59], [-6.32, -0.19, 37.42], [-4.8, -3.37, 37.42], [-7.11, -3.57, 37.23], [-7.37, -6.15, 37.12], [-4.99, -5.6, 36.88], [-6.74, -8.21, 36.31], [-6.75, -0.71, 35.81], [-4.99, -3.32, 35.24], [-7.37, -2.77, 35.01], [-7.12, -5.35, 34.9], [-4.8, -5.56, 34.7], [-6.33, -8.73, 34.7], [-2.7, -6.54, 34.53], [-2.23, -1.38, 34.55], [-2.12, -3.84, 33.96], [-5.16, -7.66, 33.97], [-8.52, -5.47, 33.8], [-10.04, -8.64, 33.8], [-7.73, -8.84, 33.61], [-3.97, -2.45, 33.5], [-6.36, -1.91, 33.27], [-4.6, -4.52, 32.69], [-8.09, -5.98, 32.2], [-9.85, -8.59, 31.63], [-7.47, -8.05, 31.39], [-4.22, -1.66, 31.28], [-6.54, -1.86, 31.09], [-5.02, -5.03, 31.09], [-1.65, -2.84, 30.91], [-5.62, -6.66, 30.96], [-2.15, -0.18, 30.53], [-6.24, -3.99, 30.41], [-2.81, -1.75, 30.2], [-8.31, -4.93, 30.19], [-3.62, -5.11, 29.99], [-3.91, -7.75, 29.89], [-8.5, -7.14, 29.65], [-6.64, -0.75, 29.12], [-3.16, -2.21, 28.57], [-8.56, -4.9, 27.92], [-3.87, -4.35, 27.78], [-3.55, -7.03, 27.63], [-8.27, -7.13, 27.52], [-6.22, -1.35, 27.54], [-6.19, -8.07, 27.86], [-5.67, -3.01, 27.63], [-5.67, -5.53, 27.0], [-5.05, -0.29, 26.76], [-5.09, -7.17, 26.8], [-2.84, -1.03, 26.61], [-0.7, -1.7, 26.64], [-7.28, -3.97, 26.4], [-3.2, -3.15, 26.05], [-5.28, -8.28, 25.46]], "relaxed_positions_A": [[-5.21, -3.11, 7.25], [-3.5, -5.03, 7.39], [-5.19, -0.44, 7.78], [-5.36, -4.98, 7.93], [-3.5, -7.76, 8.3], [-5.21, -1.93, 8.46], [-5.23, -6.8, 8.04], [-3.48, -2.13, 9.05], [-5.34, -4.46, 9.48], [-6.98, -8.48, 10.12], [-5.23, -1.63, 10.53], [-7.01, -6.02, 11.06], [-6.99, -1.83, 11.09], [-5.24, -4.72, 11.37], [-3.5, -7.6, 11.56], [-3.5, -3.4, 11.63], [-5.25, -7.78, 12.1], [-3.5, -0.88, 12.49], [-5.24, -5.16, 13.24], [-3.5, -7.24, 13.62], [-5.24, -2.62, 14.1], [-5.24, -7.39, 14.17], [-3.5, -1.31, 14.4], [-5.24, -4.2, 14.63], [-5.24, -8.97, 14.71], [-3.5, -4.35, 15.19], [-5.24, -6.43, 15.57], [-6.99, -1.74, 16.32], [-5.24, -3.81, 16.7], [-6.99, -8.16, 17.17], [-6.99, -3.96, 17.25], [-5.24, -6.86, 17.48], [-3.5, -0.77, 17.71], [-3.5, -5.55, 17.78], [-5.24, -0.93, 18.26], [-3.5, -3.0, 18.64], [-5.24, -7.28, 19.39], [-3.48, -0.33, 19.74], [-5.13, -4.8, 20.3], [-5.21, -0.57, 20.3], [-3.58, -3.49, 20.72], [-5.25, -6.37, 20.8], [-5.03, -2.07, 20.95], [-3.52, -6.54, 21.41], [-5.24, -8.6, 21.73], [-6.84, -3.78, 22.18], [-5.29, -6.12, 23.07], [-6.92, -1.13, 23.34], [-7.07, -6.33, 23.51], [-4.84, -8.66, 23.64], [-3.82, -3.17, 24.36], [-3.11, -7.62, 23.96], [-5.64, -3.33, 24.65], [-3.57, -5.32, 24.99], [-1.71, -3.11, 7.25], [-6.99, -5.03, 7.39], [-1.69, -0.44, 7.78], [-8.86, -4.98, 7.93], [-6.99, -7.76, 8.3], [-1.72, -1.93, 8.46], [-8.72, -6.8, 8.04], [-6.97, -2.13, 9.05], [-1.85, -4.46, 9.48], [-3.48, -8.48, 10.12], [-1.74, -1.63, 10.53], [-3.51, -6.02, 11.06], [-3.49, -1.83, 11.09], [-8.73, -4.72, 11.37], [-6.99, -7.6, 11.56], [-7.0, -3.4, 11.63], [-8.74, -7.78, 12.1], [-6.99, -0.88, 12.49], [-8.74, -5.16, 13.24], [-6.99, -7.24, 13.62], [-1.75, -2.62, 14.1], [-8.74, -7.39, 14.17], [-6.99, -1.31, 14.4], [-1.75, -4.2, 14.63], [-8.74, -8.97, 14.71], [-6.99, -4.35, 15.19], [-8.74, -6.43, 15.57], [-3.5, -1.74, 16.32], [-1.75, -3.81, 16.7], [-3.5, -8.16, 17.17], [-3.5, -3.96, 17.25], [-8.74, -6.86, 17.48], [-6.99, -0.77, 17.71], [-6.99, -5.55, 17.78], [-1.75, -0.93, 18.26], [-6.99, -3.0, 18.64], [-8.74, -7.28, 19.39], [-7.01, -0.51, 19.8], [-1.93, -4.78, 20.29], [-1.77, -0.58, 20.34], [-7.35, -3.52, 20.41], [-8.78, -6.38, 20.81], [-1.9, -2.15, 20.9], [-7.01, -6.45, 21.31], [-8.75, -8.5, 21.61], [-3.6, -3.95, 22.82], [-8.7, -5.81, 22.86], [-3.81, -1.51, 24.1], [-3.44, -6.02, 23.51], [-5.24, -0.12, 23.52], [-6.96, -2.84, 23.55], [-7.17, -7.96, 23.65], [-1.36, -3.25, 24.34], [-7.39, -5.86, 25.1], [-2.48, -5.86, 43.14], [-1.84, -1.97, 42.43], [-3.94, -1.37, 42.04], [-3.95, -3.63, 41.94], [-1.81, -4.15, 41.89], [-2.76, -7.05, 41.93], [-6.6, -4.95, 41.62], [-8.54, -8.37, 42.08], [-5.85, -2.14, 41.07], [-9.05, -6.21, 40.49], [-5.39, -3.86, 40.97], [-6.85, -7.08, 40.9], [-4.33, -7.63, 41.33], [-0.75, -0.97, 40.84], [-2.95, -0.34, 40.45], [-1.27, -3.05, 39.93], [-4.82, -4.43, 39.42], [-6.34, -7.02, 38.86], [-3.88, -6.42, 38.69], [-0.72, -0.09, 38.55], [-3.01, -0.29, 38.23], [-1.54, -3.47, 38.27], [-5.09, -1.23, 38.06], [-2.23, -5.02, 37.92], [-9.22, -7.53, 37.56], [-2.69, -2.37, 37.58], [-6.33, -0.18, 37.41], [-4.8, -3.36, 37.41], [-7.11, -3.56, 37.22], [-7.37, -6.14, 37.11], [-4.99, -5.6, 36.87], [-6.74, -8.21, 36.3], [-6.75, -0.7, 35.8], [-4.99, -3.31, 35.23], [-7.37, -2.77, 34.99], [-7.12, -5.34, 34.89], [-4.8, -5.55, 34.69], [-6.33, -8.72, 34.69], [-2.7, -6.53, 34.52], [-2.23, -1.38, 34.54], [-2.13, -3.83, 33.95], [-5.16, -7.65, 33.96], [-8.52, -5.46, 33.79], [-10.04, -8.63, 33.79], [-7.73, -8.83, 33.6], [-3.98, -2.44, 33.49], [-6.36, -1.9, 33.26], [-4.6, -4.51, 32.68], [-8.09, -5.97, 32.19], [-9.85, -8.58, 31.61], [-7.47, -8.04, 31.38], [-4.23, -1.65, 31.27], [-6.54, -1.85, 31.08], [-5.02, -5.02, 31.08], [-1.65, -2.83, 30.9], [-5.63, -6.64, 30.93], [-2.15, -0.16, 30.5], [-6.24, -3.98, 30.4], [-2.82, -1.75, 30.2], [-8.3, -4.92, 30.19], [-3.62, -5.11, 29.98], [-3.91, -7.74, 29.89], [-8.5, -7.14, 29.64], [-6.63, -0.74, 29.1], [-3.17, -2.2, 28.56], [-8.57, -4.89, 27.91], [-3.88, -4.34, 27.79], [-3.56, -7.02, 27.62], [-8.28, -7.12, 27.52], [-6.22, -1.33, 27.52], [-6.21, -8.06, 27.86], [-5.66, -2.99, 27.6], [-5.67, -5.52, 27.0], [-5.05, -0.28, 26.73], [-5.11, -7.16, 26.8], [-2.84, -1.02, 26.63], [-0.71, -1.69, 26.64], [-7.29, -3.96, 26.41], [-3.21, -3.14, 26.02], [-5.31, -8.28, 25.46]], "largest_force_eV_per_A": 0.013}, "notes_on_the_results": {"warnings": ["The crystals have begun to react or mix, and the values include that. These atoms have lost at least half of their shortest bonds to their own crystal, and are bonded to the other: 1 O of ZnV₂O₆ (from V to Y)."]}, "run_times": ["structure search with the learned potential PET-MAD and D3 (188 atoms): 730 s on 16 vCPUs (AMD EPYC).", "r²SCAN+rVV10 potentials and edges of a bulk crystal in our DFT code, 2 runs (9 to 32 atoms): 8 to 24 s each on 16 vCPUs (AMD EPYC, Intel Xeon).", "HSE06 band edges of a bulk crystal in our DFT code (9 atoms): 9 s on 16 vCPUs (AMD EPYC).", "HSE06 band edges of a bulk crystal in our DFT code (32 atoms): 8 s on 60 vCPUs (AMD EPYC).", "r²SCAN+rVV10 relaxation of a slab in our DFT code, 3 runs (80 to 188 atoms): 109 to 598 s each on 16 vCPUs (Intel Xeon).", "r²SCAN+rVV10 single point of a slab in our DFT code, 3 runs (80 to 188 atoms): 49 to 382 s each on 16 vCPUs (AMD EPYC, Intel Xeon)."]}